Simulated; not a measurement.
{"series": "Adsorption of the compounds MCl3 on hydroxylated monoclinic HfO₂(-111), with 2.3 terminal OH and 2.3 bridging OH per nm²", "what_changes": "the central atom M", "about": "These values are gathered from the members' own records, and the series may have further members that aren't given here. A pair of members is compared in the methods that have both. The methods disagree on it if two put it in opposite orders, each by more than any stated margin, and it's otherwise too close to tell if one is within that margin. Signs are counted likewise. A percentage is null where the mean size is within the margin. Agreement between methods doesn't show that they're right.", "quantities": [{"quantity": "adsorption energy, in eV", "methods_and_checks": ["Plane-wave PAW DFT, with one adsorbate in a periodic slab's cell. A learned potential proposed the poses, r²SCAN+rVV10 relaxed the best, and the other functionals took its lowest structure, which they relaxed again on metals and left as it was elsewhere, so another form may be lower in them. Each value is for the lowest structure found in which the adsorbate stays whole, counted from the clean slab and the free adsorbate, and is negative for binding. A member that reacted in every start, or in effect in its lowest structure, is missing. Reactions weren't searched for and no barrier was calculated, so a member with no remark on a lower product may be only metastable too. Members can also differ in their cell, as each one's coverage shows, and unlike surfaces in their slab's thickness and in how fully they're ended."], "members": [{"member": "BCl3", "note": "0.8 per nm²; Cl bonded to the surface's Hf at 2.62 Å, hydrogen-bonded, with 1 O–H bond of the slab opened; its class is unchecked against measurements", "r²SCAN+rVV10": -2.38, "rev-vdW-DF2": -2.06, "RPBE-D3": -1.85, "HSE06-D3": -2.5, "ωB97M-V": -2.46}, {"member": "AlCl3", "note": "0.8 per nm²; Cl bonded to the surface's Hf at 2.62 Å; counted from the monomer, though its vapour can be largely dimers; its class is unchecked against measurements", "r²SCAN+rVV10": -3.42, "rev-vdW-DF2": -2.95, "RPBE-D3": -2.66, "HSE06-D3": -3.66, "ωB97M-V": -3.44}, {"member": "PCl3", "note": "0.8 per nm²; Cl bonded to the surface's Hf at 2.88 Å; the search also met a lower product of a reaction, at -2.68 eV in r²SCAN+rVV10; its class is unchecked against measurements", "r²SCAN+rVV10": -0.91, "rev-vdW-DF2": -0.75, "RPBE-D3": -0.62, "HSE06-D3": -0.99, "ωB97M-V": -0.94}, {"member": "GaCl3", "note": "0.8 per nm²; Cl bonded to the surface's Hf at 2.74 Å; counted from the monomer, though its vapour can be largely dimers; its class is unchecked against measurements", "r²SCAN+rVV10": -2.71, "rev-vdW-DF2": -2.28, "RPBE-D3": -2.09, "HSE06-D3": -2.86, "ωB97M-V": -2.73}, {"member": "InCl3", "note": "0.8 per nm²; Cl bonded to the surface's Hf at 2.63 Å; counted from the monomer, though its vapour can be largely dimers; its class is unchecked against measurements", "r²SCAN+rVV10": -2.93, "rev-vdW-DF2": -2.3, "RPBE-D3": -1.97, "HSE06-D3": -2.94, "ωB97M-V": -2.91}], "agreement": {"margin": 0.05, "all methods": {"on_each_member's_sign": {"agree": 5, "disagree": 0}, "on_each_pair's_order": {"agree": 9, "disagree": 1}}, "rev-vdW-DF2 against r²SCAN+rVV10": {"on_each_member's_sign": {"agree": 5, "disagree": 0}, "on_each_pair's_order": {"agree": 9, "disagree": 0, "too_close_to_tell": 1}, "mean_difference": 0.402, "mean_absolute_difference_as_percent_of_the_mean_size": 16.3, "mean_absolute_difference_in_changes_between_members_as_percent_of_their_mean_size": 19.6}, "RPBE-D3 against r²SCAN+rVV10": {"on_each_member's_sign": {"agree": 5, "disagree": 0}, "on_each_pair's_order": {"agree": 9, "disagree": 1}, "mean_difference": 0.632, "mean_absolute_difference_as_percent_of_the_mean_size": 25.6, "mean_absolute_difference_in_changes_between_members_as_percent_of_their_mean_size": 28.2}, "HSE06-D3 against r²SCAN+rVV10": {"on_each_member's_sign": {"agree": 5, "disagree": 0}, "on_each_pair's_order": {"agree": 10, "disagree": 0}, "mean_difference": -0.12, "mean_absolute_difference_as_percent_of_the_mean_size": 4.9, "mean_absolute_difference_in_changes_between_members_as_percent_of_their_mean_size": 9.5}, "ωB97M-V against r²SCAN+rVV10": {"on_each_member's_sign": {"agree": 5, "disagree": 0}, "on_each_pair's_order": {"agree": 10, "disagree": 0}, "mean_difference": -0.026, "mean_absolute_difference_as_percent_of_the_mean_size": 1.4, "mean_absolute_difference_in_changes_between_members_as_percent_of_their_mean_size": 3.8}}}]}